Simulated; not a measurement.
{"film": "amorphous In–Ga–Zn oxide (In:Ga:Zn = 4:2:3)", "defect": "an added N₂ molecule", "series": "N₂ molecules in amorphous In–Ga–Zn oxide (In:Ga:Zn = 4:2:3), from site to site", "method": "Plane-wave PAW DFT in our DFT code, at the one k-point (¼, ¼, ¼) and at the film's own fixed lattice. r²SCAN found the structures, with the middle of a smooth cutoff at 330 eV in the searches and then at 540 eV. HSE06, DD-PBE0 and HISS are single points at those structures, at 510 eV. DD-PBE0 has 1/ε∞ = 0.267 of exact exchange, by the film's calculated ε∞, and HISS is a double range-separated hybrid. An even number of electrons was relaxed without spin, and then tested for a lower magnetic state in r²SCAN, but not in the hybrids. \"HSE06, relaxed\" is no single point, but has each structure converged again in HSE06. At each charge DFT relaxed starting structures about the site. Where a first round of those gave a form of the wanted sort, with an even number of electrons, a learned potential proposed more. The lowest form of that sort was taken, which needn't be the lowest in the cell. Where hops were searched, it then settled, step by step, into any lower minimum that it reaches with its charge kept, either over less than 0.2 eV or, if that minimum is no hop away, by a way no higher than its lowest hop. The film wasn't annealed about it. Only whole, neutral N₂ was searched. The first starts lay within about 3.5 Å of the chosen O, and were followed wherever they relaxed to. No dispersion correction was added, which would lower a molecule's energy in the film. Its turning and rattling are treated as harmonic vibrations, which is crude in a wide void. A formation energy counts from the free molecule at rest. The edges are from a 2×2×2 mesh through Γ. Electrons that spread over more than a quarter of the atoms are the band's, and give no value. Atoms' charges and spins, lengths and harmonic wavenumbers are r²SCAN's, the last with all but the defect's own atoms held. A free energy adds the ideal gases, those atoms' modes and an O₂'s spin states, less the chosen O's three modes for each O of the film that those atoms include or replace, and no other change in the film's vibrations or edges. To see whether the glass itself had relaxed, each of r²SCAN's forms was undone and relaxed, which can miss a gain. A form one hop away wasn't, and may include one. It's the end of a hop that was recorded, and others may end lower. In, Ga and Zn count as bonded to O, F or N within 2.65, 2.35 and 2.5 Å, and to Cl within 0.35 more. Two anions are bonded within 2.1 Å, or 2.3 with Cl. A metal's count of O leaves out an added O₂. Its bond to O is broken or made if it passes that length by 0.15 Å on both sides. Coordinates are in Å from the middle of the defect's anions, or from the O that has most of a lone hole, as are a form's distances to the chosen site and to other forms. The film's change leaves out any atom that is added or taken out, with its bonds.", "film's_making": "The film is modelled by 6 cubic, periodic and stoichiometric cells of 168 atoms, with no surface and no hydrogen of their own. A learned potential cooled each from a melt, at 10 K/ps from 1,900 to 700 K, at no pressure. 2 more of this film's cells were dropped for beginning to crystallise. r²SCAN relaxed the cells to zero pressure, though a cube keeps a shear stress of about 1 GPa, and aged them: it put a vacancy (neutral, and +2) or a proton at each O, or a hydride beside each metal atom, relaxed, undid that and relaxed again, and kept any form that was over 0.04 eV lower with no O–O or metal–metal bond. A wider search can still find lower ones. A sputtered or ALD film isn't made so, and its structure may differ.", "known_errors": "At 30 sites of ten such defects in three compositions, r²SCAN's search was repeated with up to twice the starts and other random shakes. Of their 55 forms, 51 kept their energy within 0.05 eV. The other four differed by 0.3 to 0.5 eV (20 to 35% of r²SCAN's mean gap), two each way, so a search can miss a lower form. In cells four times as large, relaxed again in r²SCAN at the lower cutoff and with no new search, 55 formation energies moved by 0.13 eV, and 39 levels by 0.12 (root mean squares; both about 9% of that gap). Those of charged added O, of two holes and of two trapped electrons moved by up to 0.5. At the same structures, 16 r²SCAN levels differed in VASP by 0.04 eV, and 47 formation energies by 0.08 (root mean squares; 3 and 6% of that gap).", "lab_check": "No energy or level of this defect in an amorphous film was compared with a measurement, so those and their trends with composition are unchecked.", "cell": {"atoms": "In32 Ga16 Zn24 O96", "side_Å": 12.83, "film's_density_g/cm³": 6.04}, "site": "cell 1, site 76, an O that was chosen beside its cell's widest void", "cell's_gap_eV": {"r²SCAN": 1.17, "HSE06": 2.24, "DD-PBE0": 3.1, "HISS": 3.19, "HSE06, relaxed": 2.29}, "charges": [{"charge": "0", "starting_structures": "27", "it_is": "an N₂ molecule", "bonds": ["N–N at 1.099 Å"], "its_anions": [{"atom": "N", "its_metals_(and_how_many_O_each_has)": "Zn at 2.23 Å (4 O)", "Bader_charge_e": -0.12}, {"atom": "N", "its_metals_(and_how_many_O_each_has)": "Zn at 2.36 Å (4 O)", "Bader_charge_e": -0.03}], "from_the_chosen_site_Å": 2.46, "film's_change": {"furthest_move": "Zn by 0.65 Å", "move_over_0.5_Å": "1 Zn", "bonds_broken": "1 Zn–O", "bonds_made": "1 Zn–O"}, "atoms_within_3.5_Å_xyz": "N -0.10 0.42 -0.34; N 0.10 -0.42 0.34; Zn -0.96 0.43 2.27; O 0.61 -2.05 -1.54; Zn 0.44 2.15 -1.63; Zn -0.73 -0.89 -2.48; O -0.61 2.18 1.58; O -2.37 -0.51 -1.45; O 1.77 2.22 0.02; O -1.88 -1.23 1.99; O 2.79 -0.92 0.61; Zn -2.49 -1.72 0.20; O 0.89 0.19 2.97; Zn 1.73 -1.37 2.20; Ga 2.39 -1.65 -1.15; O 0.37 0.62 -3.11; Zn -2.48 1.42 -1.48; Ga 3.08 0.95 0.30; O 0.97 -3.01 1.37", "its_own_atoms'_wavenumbers_cm⁻¹": [2322, 271, 244, 221, 206, 172], "formation_energy_eV": {"r²SCAN": 1.36, "HSE06": 1.8, "DD-PBE0": 1.77, "HISS": 1.66, "HSE06, relaxed": 1.79}, "to_add_for_a_free_energy_eV": {"against": "1 bar of N₂", "100 °C": 0.63}}], "note_on_the_runs": "A run of rough relaxations has up to four, with the time of all and the steps of the longest.", "run_times": ["rough r²SCAN relaxations of a search, in our DFT code, 8 runs (168 to 170 atoms): 162 to 1,801 s each on 4 vCPUs (AMD EPYC, Intel Xeon).", "relaxations with a learned potential, and not DFT (170 atoms): 7 s on one shared H100.", "r²SCAN relaxation and single point, in our DFT code, 2 runs (168 to 170 atoms): 234 to 304 s each on 8 vCPUs (AMD EPYC, Intel Xeon).", "single points in HSE06, DD-PBE0, HISS, with the search for lower states, in our DFT code (170 atoms): 69 s on one H100.", "HSE06 relaxation and single point, in our DFT code (170 atoms): 29 s on one H100.", "r²SCAN force constants by finite differences, in our DFT code, 2 runs (168 to 170 atoms): 277 to 438 s each on 8 vCPUs (AMD EPYC, Intel Xeon).", "the molecule N₂ in each method, with its modes, in our DFT code (2 atoms): 489 s on 8 vCPUs (Intel Xeon).", "rough r²SCAN relaxations of a search, in our DFT code (168 atoms): 52 s on 8 vCPUs (AMD EPYC).", "r²SCAN relaxation and single point, in our DFT code (168 atoms): 16 s on one H200.", "single points in HSE06, DD-PBE0, HISS, with the search for lower states, in our DFT code (168 atoms): 43 s on one H200.", "HSE06 relaxation and single point, in our DFT code (168 atoms): 34 s on one H200.", "single points in r²SCAN, HSE06, DD-PBE0, HISS, with the search for lower states, in our DFT code (168 atoms): 123 s on one H200.", "single points in HSE06, with the search for lower states, in our DFT code (168 atoms): 40 s on one H200."]}